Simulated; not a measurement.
{"formula": "Ra2AgCl6", "space_group": "P2_1/c", "property": "orbital make-up of the electronic states", "method": {"name": "r²SCAN+rVV10, with Löwdin's projections of the states", "program": "our DFT code", "known_error": "In our tests on 61 crystals, our DFT code and VASP agreed within 0.05 eV on a centre and 1 point on a share nine times in ten, but another choice of orbitals often changes a share by 10 to 60% of itself, and typically moves a centre by 0.1 eV, or by 0.3 for an early metal's d and 0.7 for a metal's p."}, "notes": ["Our DFT code projects the states on free atoms' orbitals, made orthogonal by Löwdin's method, and our own script averages over energy, so counts and shares are approximate.", "A shell's centre is the mean energy of the middle 80% of its filled states, over all its element's atoms, and its marks are the means around their 10% and 90% points. Its count includes its share of the bonds, so a formally empty shell has one too.", "Energies are from the valence-band top, and states are counted down to −12 eV, or −17 for Cl 3p. A shell may have gaps between its marks, so its centre is a mean and needn't be a level. Weight in a distant band can pull a mark far out, and the centre too.", "The shares of the highest filled and the lowest empty state are means over any states that are degenerate with them. Those within 0.3 eV can differ, since a flatter band nearby can outweigh that state.", "The rest of the states lies in shells that aren't named, such as most elements' outer s, or in no orbital, as between the atoms. Most metals' empty p shells aren't projected on, so their neighbours' counts and shares take in part of that weight.", "The empty d shell of Ra is projected on for the shares, and not for the counts.", "The d shell of Ra is wide enough to take in part of the neighbours' states, so its weight in the filled states can be too high.", "The values leave out spin–orbit coupling.", "The remaining notes are on the crystal's structure and ground state.", "Nearly all the compounds of Ra from which the hull is built are copies of like elements' compounds, so a missing competing phase is likelier than usual.", "Without a U, the gap in r²SCAN+rVV10 of a compound with moments on an open d shell can be several times too narrow.", "r²SCAN+rVV10 can choose the wrong magnetic order, or give one to a crystal that really has none."], "caution": "The crystal's structure or ground state is in some doubt; see the notes after the results.", "values": {"filled_shells": {"Ag 4d": {"electrons_per_atom": 9.5, "centre_eV": -3.24, "lower_mark_eV": -4.4, "upper_mark_eV": -1.1}, "Cl 3p": {"electrons_per_atom": 5.7, "centre_eV": -1.9, "lower_mark_eV": -3.6, "upper_mark_eV": -0.8}}, "shares_within_0.3_eV_of_the_valence_band_top_percent": {"Cl 3p": 73, "Ag 4d": 25, "Ra 6d": 1, "the rest": 1}, "shares_within_0.3_eV_of_the_conduction_band_bottom_percent": {"Cl 3p": 62, "Ag 4d": 35, "Ra 6d": 1, "the rest": 2}, "shares_of_the_highest_filled_state_percent": {"Cl 3p": 73, "Ag 4d": 26, "the rest": 1}, "shares_of_the_lowest_empty_state_percent": {"Cl 3p": 63, "Ag 4d": 34, "Ra 6d": 1, "the rest": 2}, "other_spins_edge_below_the_valence_band_top_eV": 0.25, "other_spins_edge_above_the_conduction_band_bottom_eV": 4.15, "top_and_bottom_have_opposite_spins": true}, "structure": {"cell": {"a": 6.425, "b": 8.593, "c": 11.495, "beta": 122.59}, "sites": [["Ag", "2a", 0, 0, 0], ["Ra", "4e", 0.2944, 0.114, 0.7345], ["Cl", "4e", 0.2171, 0.6859, 0.0526], ["Cl", "4e", 0.17, 0.0155, 0.2493], ["Cl", "4e", 0.3667, 0.1514, 0.0396]], "relaxed_in": "r²SCAN+rVV10", "starting_structure": "a guess, made by putting other elements into another crystal's structure, with its cell estimated from like compounds, by learned potentials and a fit to DFT's volumes"}, "ground_state": {"method": "r²SCAN+rVV10", "program": "our DFT code", "energy_above_hull_meV_per_atom": 7, "magnetic_order": "ferromagnetic", "kind_of_order_is_decided_in_this_method": false}, "notes_on_the_results": {"notes": ["The remaining notes are on the crystal's structure and ground state.", "The crystal's relaxation moved far from the starting structure.", "The magnetic order is undecided, since the lowest states are too close to rank with confidence.", "The gap depends on the order: in r²SCAN+rVV10 and on the same k-points, another state, with opposed spins and no net moment, has a gap that is 0.06 eV wider."]}, "run_times": {"this_property": ["Our DFT code, r²SCAN+rVV10 single point with density of states, 2 runs (18 atoms, 60 k-points, 378-point k-mesh for the density of states, spin-polarised): 3.1 to 3.7 min each on 16 vCPUs (Intel Xeon).", "Of these, the runs added for the analysis of the shells (methods run: r²SCAN+rVV10) used 50 vCPU-minutes.", "Of these, the runs added for the analysis of the band edges (methods run: r²SCAN+rVV10) used 59 vCPU-minutes.", "A calculation may also rest on runs that weren't added for it."]}}